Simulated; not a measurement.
{"formula": "TcOCl4", "space_group": "P2_1/c", "property": "magnetic ground state among collinear orders", "method": {"name": "r²SCAN+rVV10", "program": "dft", "known_error": "On insulators without a U in our tests, it told rightly whether a magnet has a net moment or is an antiferromagnet in 124 of 135, missed measured ordered moments by 0.4 μB on average, and gave an order to 9 of 22 that really have none. Its competing phases and elements may have used any of our builds. Put on one zero, their energies agreed within 0.13 meV per atom in nine of ten, but about one magnetic run in fifty ended in another state."}, "notes": ["The moments are spins alone, and a site's is that within a sphere whose radius is about 0.4 of its atom's shortest bond. That holds only a third to three quarters of a 4d or 5d ion's spin.", "A label such as Cl1 counts that element's sites, in the structure's order.", "Without a U, the gap in r²SCAN+rVV10 of a compound with moments on an open d shell can be several times too narrow."], "caution": "Some of these results are doubtful; see the notes after them.", "values": {"magnetic_order": "antiferromagnetic", "kind_of_order_is_decided_in_this_method": true, "net_moment_μB_per_formula_unit": 0.0, "site_moments_μB": {"Tc": [0.37, -0.37], "O": [0.06, -0.06], "Cl1": [0.04, -0.04], "Cl2": [0.04, -0.04], "Cl3": [0.05, -0.05], "Cl4": [0.04, -0.04]}, "list_of_orders": [{"order": "spins opposed in all of the Tc–Tc pairs at 4.57 Å, none at 4.72 Å, none at 5.55 Å, all at 6.20 Å and all at 6.24 Å", "energy_meV_per_magnetic_atom": -2.9}, {"order": "the ground state's order (spins opposed in all of the Tc–Tc pairs at 4.57 Å, all at 4.72 Å, none at 5.55 Å, none at 6.20 Å and all at 6.24 Å)", "energy_meV_per_magnetic_atom": -2.7}, {"order": "spins opposed in all of the Tc–Tc pairs at 4.57 Å, all at 4.72 Å, none at 5.55 Å, all at 6.20 Å and none at 6.24 Å", "energy_meV_per_magnetic_atom": -2.5}, {"order": "spins opposed in all of the Tc–Tc pairs at 4.57 Å, none at 4.72 Å, none at 5.55 Å, none at 6.20 Å and none at 6.24 Å", "energy_meV_per_magnetic_atom": -2.5}, {"order": "parallel spins", "energy_meV_per_magnetic_atom": 0}]}, "structure": {"cell": {"a": 8.918, "b": 5.542, "c": 11.915, "beta": 107.9}, "sites": [["Tc", "4e", 0.2402, 0.0969, 0.4655], ["O", "4e", 0.1087, 0.2179, 0.986], ["Cl", "4e", 0.1, 0.6859, 0.8376], ["Cl", "4e", 0.2717, 0.6923, 0.1064], ["Cl", "4e", 0.3031, 0.2505, 0.31], ["Cl", "4e", 0.4738, 0.2471, 0.0812]], "relaxed_in": "r²SCAN+rVV10", "starting_structure": "a guess, made by putting other elements into another crystal's structure, and relaxing or resizing it with learned potentials"}, "ground_state": {"method": "r²SCAN+rVV10", "program": "dft", "energy_above_hull_meV_per_atom": 0}, "notes_on_the_results": {"notes": ["By their coarse meshes of k-points, the list's energies can be several meV off.", "Spins are opposed in all of the Tc–Tc pairs at 4.58 Å and in all at 4.73 Å. The spins form alternating (100) layers, 4.1 to 4.4 Å apart.", "This is the lowest state found from 14 collinear starts. The list's distances and energies, per Tc, are from rougher runs with fewer k-points, on the structure relaxed from parallel spins. With the two compared states relaxed and with the full k-points, this state lies 2.9 meV per Tc below parallel spins. The order that is lowest in the list has no final run to set against this one, so the pattern of the opposed spins is in doubt. The list leaves out further states, from −2.3 up."]}}